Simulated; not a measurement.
{"formula": "NaBaAsS3", "space_group": "P2_1/c", "property": "orbital make-up of the electronic states", "method": {"name": "r²SCAN+rVV10, with Löwdin's projections of the states", "program": "our DFT code", "known_error": "In our tests on 61 crystals, our DFT code and VASP agreed within 0.05 eV on a centre and 1 point on a share nine times in ten, but another choice of orbitals often changes a share by 10 to 60% of itself, and typically moves a centre by 0.1 eV, or by 0.3 for an early metal's d and 0.7 for a metal's p."}, "notes": ["Our DFT code projects the states on free atoms' orbitals, made orthogonal by Löwdin's method, and our own script averages over energy, so counts and shares are approximate.", "A shell's centre is the mean energy of the middle 80% of its filled states, over all its element's atoms, and its marks are the means around their 10% and 90% points. Its count includes its share of the bonds, so a formally empty shell has one too.", "Energies are from the valence-band top, and states are counted down to −17 eV. A shell may have gaps between its marks, so its centre is a mean and needn't be a level. Weight in a distant band can pull a mark far out, and the centre too.", "The shares of the highest filled and the lowest empty state are means over any states that are degenerate with them. Those within 0.3 eV can differ, since a flatter band nearby can outweigh that state.", "The rest of the states lies in shells that aren't named, such as most elements' outer s, or in no orbital, as between the atoms. Most metals' empty p shells aren't projected on, so their neighbours' counts and shares take in part of that weight.", "The empty d shell of Ba is projected on for the shares, and not for the counts.", "The d shell of Ba is wide enough to take in part of the neighbours' states, so its weight in the filled states can be too high.", "These states are calculated without spin–orbit coupling, which would split Ba 5p.", "The remaining notes are on the crystal's structure and ground state.", "The gap in r²SCAN+rVV10 is typically 20 to 30% too narrow, by our tests."], "values": {"filled_shells": {"Ba 5p": {"electrons_per_atom": 6.0, "centre_eV": -11.89, "lower_mark_eV": -12.6, "upper_mark_eV": -11.0}, "As 4s": {"electrons_per_atom": 1.7, "centre_eV": -10.4, "lower_mark_eV": -14.2, "upper_mark_eV": -3.1}, "As 4p": {"electrons_per_atom": 2.8, "centre_eV": null, "lower_mark_eV": null, "upper_mark_eV": -1.2}, "S 3p": {"electrons_per_atom": 4.9, "centre_eV": -1.83, "lower_mark_eV": -4.6, "upper_mark_eV": -0.5}}, "shares_within_0.3_eV_of_the_valence_band_top_percent": {"S 3p": 75, "As 4p": 12, "As 4s": 7, "Ba 5d": 3, "the rest": 3}, "shares_within_0.3_eV_of_the_conduction_band_bottom_percent": {"As 4p": 28, "S 3p": 24, "Ba 5d": 24, "As 4s": 11, "the rest": 12}, "shares_of_the_highest_filled_state_percent": {"S 3p": 71, "As 4p": 15, "As 4s": 9, "Ba 5d": 3, "the rest": 2}, "shares_of_the_lowest_empty_state_percent": {"Ba 5d": 27, "As 4p": 25, "S 3p": 24, "As 4s": 13, "the rest": 12}}, "structure": {"cell": {"a": 5.971, "b": 14.026, "c": 7.708, "beta": 105.86}, "sites": [["Na", "4e", 0.2327, 0.2078, 0.0617], ["Ba", "4e", 0.3368, 0.5813, 0.7351], ["As", "4e", 0.1275, 0.5977, 0.1782], ["S", "4e", 0.1917, 0.0355, 0.8528], ["S", "4e", 0.247, 0.7121, 0.3879], ["S", "4e", 0.264, 0.1208, 0.3868]], "relaxed_in": "r²SCAN+rVV10", "starting_structure": "a guess, made by putting other elements into another crystal's structure, and relaxing or resizing it with learned potentials"}, "ground_state": {"method": "r²SCAN+rVV10", "program": "our DFT code", "energy_above_hull_meV_per_atom": 0, "magnetic_order": "none"}, "notes_on_the_results": {"notes": ["Part of As 4p lies far down, among the s bands, which pull its lower mark down to −12.0 eV, and can pull its centre too, which comes out at −4.33 eV, so neither is given as a value.", "The highest energy at which Ba 5p holds most of the states is −10.92 eV, and the next band begins 2.25 eV above that."]}, "run_times": {"this_property": ["Our DFT code, r²SCAN+rVV10 single point with density of states, 2 runs (24 atoms, 60 k-points, 320-point k-mesh for the density of states): 1.9 to 2.1 min each on 16 vCPUs (Intel Xeon).", "Of these, the runs added for the analysis of the shells (methods run: r²SCAN+rVV10) used 34 vCPU-minutes.", "Of these, the runs added for the analysis of the band edges (methods run: r²SCAN+rVV10) used 30 vCPU-minutes.", "A calculation may also rest on runs that weren't added for it."]}}